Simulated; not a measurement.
{"material": "P6₃/mmc CuScO₂(10-10) on P6₃/mmc GaSe(0001)", "family": "junctions of semiconductors and insulators", "design": {"substrate": "GaSe P6_3/mmc", "film": "CuScO2", "fit": 1}, "method": "One abrupt interface between two stoichiometric slabs in vacuum, at 0 K, with the film strained to the substrate. Indices are on the axes of each space group's standard setting. Each crystal was relaxed beforehand in r²SCAN+rVV10 in VASP. The learned potential PET-MAD ranked its faces and endings, and with D3 chose the arrangement, and but for magnetic metals and some other magnets set the film's thinning and inner displacements and each slab's far face, which DFT holds as they are. r²SCAN+rVV10 in our DFT code (PAW, 480 eV, dipole correction) relaxed up to 6 Å on each side of the interface, and the same atoms of each slab alone, for up to three pairs of endings. The values are those of the pair with the highest work of separation less the cost of its two cuts, which is the potential's less what the bare slabs gain in DFT. Band edges are those of the unstrained bulk crystals in HSE06, plus any spin–orbit shift from r²SCAN in VASP, lined up by the atoms' potentials in each slab's middle, and followed to the interface along any field there.", "check_against_measurements": {"summary": "The valence offsets were compared with published measurements on 103 pairs, whatever face was measured, and the conduction offsets on 40, many of them derived from measured gaps. They were 0.91 and 0.93 eV off (root mean square). Half of the valence offsets were within 0.38 eV, but 19 missed by over 1 eV, and the worst by 3.9 eV. Sorted afterwards, those with a face that is said to be made neutral by a partly filled plane, or with a warning of a field, did no better than predicting no change, and those with a gap of over 6 eV were about 1.2 eV off. The work and the dipole are unchecked. About a fifth of the library was added after this comparison: most of its magnets, ordered alloys and semimetals, every crystal of over 24 atoms, and those with Pr, Nd or a noble gas.", "properties": {"valence offset": {"bar": "missed, with a mean error in a change of 0.92 eV, against a bar of 0.35 and 1.76 for predicting no change", "least_change_taken_as_resolved": "0.95 eV"}, "conduction offset": {"bar": "missed, with a mean error in a change of 0.70 eV, against a bar of 0.35 and 1.42 for predicting no change", "least_change_taken_as_resolved": "0.95 eV"}}}, "warnings": ["Nothing tests how far the two crystals would react in time, or whether this interface could be grown. Other faces, endings or oxygen contents can give very different values."], "substrate": {"formula": "GaSe", "space_group": "P6_3/mmc", "lattice_lengths_A": [3.757, 3.757, 16.024], "face": "(0001)", "cells_in_the_ending": 1, "outer_planes_before_relaxing": "Se, Ga at 1.2 Å", "on_the_relaxed_bare_face": "each element's outermost atom lies at a depth of 0.0 Å for Se and 1.2 Å for Ga", "hse06_gap_eV": 1.79, "r2scan_rvv10_gap_without_spin_orbit_coupling_eV": 1.41, "spin_orbit_coupling_included": true, "bare_ionisation_energy_eV": 5.44, "bare_electron_affinity_eV": 3.64}, "film": {"formula": "CuScO2", "space_group": "P6_3/mmc", "lattice_lengths_A": [3.212, 3.212, 11.378], "face": "(10-10)", "cells_in_the_ending": 1, "outer_planes_before_relaxing": "CuO₂, Sc₂ at 0.9 Å, CuO₂ at 1.9 Å, CuO₂ at 2.8 Å", "on_the_relaxed_bare_face": "each element's outermost atom lies at a depth of 0.0 Å for O, 0.1 Å for Cu and 0.9 Å for Sc", "note": "The lattice lengths are the unstrained crystal's, and the bare levels the strained film's.", "hse06_gap_eV": 3.65, "r2scan_rvv10_gap_without_spin_orbit_coupling_eV": 2.55, "spin_orbit_coupling_included": true, "bare_ionisation_energy_eV": 5.77, "bare_electron_affinity_eV": 2.11}, "fit": "2 cells of CuScO₂(10-10) on 6 of GaSe(0001), with [1-210] along [1-100], in 73.4 Å² and 184 atoms; the film is strained by +1.3% and −0.9% in the plane and +0.1% along its normal", "values": {"valence_offset_eV": -0.31, "conduction_offset_eV": 1.55, "work_of_separation_J_per_m2": 0.33, "shortest_distance_across_A": 3.13, "interface_dipole_eV": 0.02, "alignment": "straddling (type I), with the lower conduction edge in GaSe and the higher valence edge in GaSe"}, "standard_errors": {}, "definitions": {"valence_offset_eV": "The film's valence edge less the substrate's.", "conduction_offset_eV": "The film's conduction edge less the substrate's.", "work_of_separation_J_per_m2": "The energy to part the interface into two relaxed slabs, with the film still strained.", "shortest_distance_across_A": "The shortest distance between an atom of the substrate and one of the film.", "interface_dipole_eV": "How far joining raises the film's levels against the substrate's, from where a common vacuum level puts them."}, "search": ["the learned potential PET-MAD, with D3's dispersion, relaxed 32 placings, and has a work of separation of 0.35 J/m² for this one", "GaSe ends, before relaxing and in one cell of its face, in Se, Ga at 1.2 Å", "CuScO₂ ends, before relaxing and in one cell of its face, in CuO₂, Sc₂ at 0.9 Å, CuO₂ at 1.9 Å, CuO₂ at 2.8 Å"], "other_endings": [], "bonding": "shortest distance across 3.13 Å (Cu–Se, the film's atom first); contacts within 1.17 times their covalent radii and 0.7 Å of both atoms' shortest: none", "structure": {"cell_A": [[0.0, 6.508, 0.0], [-11.272, 0.0, 0.0], [0.0, 0.0, 56.0]], "symbols": "Se Ga Ga Se Se Ga Ga Se Se Ga Ga Se Se Ga Ga Se Se Ga Ga Se Se Ga Ga Se Se Ga Ga Se Se Ga Ga Se Se Ga Ga Se Se Ga Ga Se Se Ga Ga Se Se Ga Ga Se Se Ga Ga Se Se Ga Ga Se Se Ga Ga Se Se Ga Ga Se Se Ga Ga Se Se Ga Ga Se Cu O O Sc Sc Cu O O Cu O O Sc Sc Cu O O Cu O O Sc Sc Cu O O Cu O O Sc Sc Cu O O Cu O O Sc Sc Cu O O Cu O O Sc Sc Cu O O Cu O O Sc Sc Cu O O Cu O O Sc Sc Cu O O Cu O O Sc Sc Cu O O Cu O O Sc Sc Cu O O Cu O O Sc Sc Cu O O Cu O O Sc Sc Cu O O Cu O O Sc Sc Cu O O Cu O O Sc Sc Cu O O", "substrate_atoms": 72, "positions_from_the_learned_potential_A": [[-7.52, 2.17, 7.16], [-5.64, 1.09, 8.32], [-5.64, 1.08, 10.76], [-7.52, 2.17, 11.92], [-5.64, 1.08, 15.18], [-7.52, 2.17, 16.34], [-7.52, 2.17, 18.77], [-5.64, 1.08, 19.93], [-7.52, 2.17, 23.19], [-5.64, 1.08, 24.34], [-5.63, 1.06, 26.76], [-7.5, 2.16, 27.88], [-9.39, 5.43, 7.16], [-7.52, 4.34, 8.32], [-7.51, 4.34, 10.76], [-9.39, 5.42, 11.92], [-7.52, 4.34, 15.18], [-9.39, 5.42, 16.34], [-9.39, 5.42, 18.77], [-7.52, 4.34, 19.93], [-9.39, 5.42, 23.19], [-7.52, 4.35, 24.35], [-7.52, 4.34, 26.78], [-9.4, 5.41, 27.99], [-3.76, 2.17, 7.16], [-1.88, 1.09, 8.32], [-1.88, 1.08, 10.76], [-3.76, 2.17, 11.92], [-1.88, 1.08, 15.18], [-3.76, 2.17, 16.34], [-3.76, 2.17, 18.77], [-1.88, 1.08, 19.93], [-3.76, 2.17, 23.19], [-1.87, 1.08, 24.35], [-1.87, 1.06, 26.8], [-3.74, 2.16, 27.9], [-5.64, 5.43, 7.16], [-3.76, 4.34, 8.32], [-3.76, 4.34, 10.76], [-5.64, 5.42, 11.92], [-3.76, 4.34, 15.18], [-5.64, 5.42, 16.34], [-5.64, 5.42, 18.77], [-3.76, 4.34, 19.93], [-5.64, 5.42, 23.19], [-3.76, 4.35, 24.35], [-3.76, 4.34, 26.79], [-5.64, 5.42, 27.93], [-0.0, 2.17, 7.16], [-9.4, 1.09, 8.32], [-9.39, 1.08, 10.76], [0.0, 2.17, 11.92], [-9.39, 1.08, 15.18], [0.0, 2.17, 16.34], [0.0, 2.17, 18.77], [-9.39, 1.08, 19.93], [0.0, 2.17, 23.19], [-9.4, 1.08, 24.35], [-9.39, 1.07, 26.79], [-11.26, 2.15, 27.99], [-1.88, 5.43, 7.16], [-0.0, 4.34, 8.32], [-11.27, 4.34, 10.76], [-1.88, 5.42, 11.92], [-11.27, 4.34, 15.18], [-1.88, 5.42, 16.34], [-1.88, 5.42, 18.77], [-11.27, 4.34, 19.93], [-1.88, 5.42, 23.19], [-0.0, 4.34, 24.36], [-0.0, 4.33, 26.83], [-1.89, 5.41, 28.01], [-0.2, 0.53, 48.8], [-2.01, 0.53, 48.84], [-9.66, 0.53, 48.84], [-2.81, 5.41, 47.97], [-8.85, 5.41, 47.97], [-5.84, 0.53, 46.97], [-4.02, 0.53, 47.12], [-7.65, 0.53, 47.11], [-0.2, 5.41, 46.11], [-2.02, 5.41, 46.11], [-9.66, 5.41, 46.11], [-3.07, 0.53, 45.24], [-8.6, 0.53, 45.24], [-5.84, 5.41, 44.33], [-4.03, 5.41, 44.31], [-7.64, 5.41, 44.31], [-0.2, 0.54, 43.4], [-2.02, 0.53, 43.4], [-9.66, 0.53, 43.4], [-3.02, 5.41, 42.48], [-8.65, 5.41, 42.48], [-5.84, 0.54, 41.55], [-4.02, 0.53, 41.55], [-7.65, 0.53, 41.55], [-0.2, 5.42, 40.62], [-2.02, 5.41, 40.62], [-9.66, 5.41, 40.62], [-3.02, 0.53, 39.69], [-8.65, 0.53, 39.69], [-5.84, 2.17, 38.76], [-4.02, 2.16, 38.77], [-7.65, 2.16, 38.76], [-0.2, 0.54, 37.83], [-2.02, 0.53, 37.83], [-9.66, 0.53, 37.83], [-3.02, 5.41, 36.91], [-8.65, 5.41, 36.91], [-5.84, 0.54, 35.98], [-4.02, 0.53, 35.98], [-7.65, 0.53, 35.98], [-0.2, 5.42, 35.03], [-2.01, 5.41, 35.07], [-9.66, 5.41, 35.07], [-2.97, 0.53, 34.14], [-8.7, 0.53, 34.14], [-5.84, 2.16, 33.28], [-4.02, 2.16, 33.26], [-7.65, 2.16, 33.26], [-0.2, 0.54, 32.44], [-2.01, 0.54, 32.27], [-9.67, 0.54, 32.27], [-3.15, 5.41, 31.4], [-8.51, 5.41, 31.39], [-5.84, 0.51, 30.6], [-4.03, 0.51, 30.58], [-7.65, 0.52, 30.57], [-0.2, 3.79, 48.8], [-2.01, 3.79, 48.84], [-9.66, 3.78, 48.84], [-2.81, 2.16, 47.97], [-8.85, 2.16, 47.97], [-5.84, 3.79, 46.97], [-4.02, 3.79, 47.12], [-7.65, 3.78, 47.11], [-0.2, 2.16, 46.11], [-2.02, 2.16, 46.11], [-9.66, 2.16, 46.11], [-3.07, 3.79, 45.24], [-8.6, 3.78, 45.24], [-5.84, 2.16, 44.33], [-4.03, 2.16, 44.31], [-7.64, 2.16, 44.31], [-0.2, 3.79, 43.4], [-2.02, 3.79, 43.4], [-9.66, 3.78, 43.4], [-3.02, 2.16, 42.48], [-8.65, 2.16, 42.48], [-5.84, 3.79, 41.55], [-4.02, 3.78, 41.55], [-7.65, 3.79, 41.55], [-0.2, 2.17, 40.62], [-2.02, 2.16, 40.62], [-9.66, 2.15, 40.62], [-3.02, 3.79, 39.69], [-8.65, 3.78, 39.69], [-5.84, 5.42, 38.76], [-4.02, 5.41, 38.77], [-7.65, 5.41, 38.76], [-0.2, 3.79, 37.83], [-2.02, 3.79, 37.83], [-9.66, 3.78, 37.83], [-3.02, 2.16, 36.91], [-8.65, 2.16, 36.91], [-5.84, 3.79, 35.98], [-4.02, 3.78, 35.98], [-7.65, 3.79, 35.98], [-0.2, 2.15, 35.03], [-2.01, 2.16, 35.07], [-9.66, 2.16, 35.07], [-2.97, 3.79, 34.14], [-8.7, 3.79, 34.14], [-5.84, 5.41, 33.24], [-4.01, 5.41, 33.25], [-7.66, 5.41, 33.25], [-0.2, 3.77, 32.44], [-2.01, 3.77, 32.27], [-9.67, 3.78, 32.27], [-3.21, 2.16, 31.41], [-8.47, 2.16, 31.41], [-5.84, 3.81, 30.6], [-4.03, 3.8, 30.58], [-7.65, 3.79, 30.58]], "relaxed_positions_A": [[-7.52, 2.17, 7.16], [-5.64, 1.09, 8.32], [-5.64, 1.08, 10.76], [-7.52, 2.17, 11.92], [-5.64, 1.08, 15.18], [-7.52, 2.17, 16.34], [-7.52, 2.17, 18.77], [-5.64, 1.08, 19.93], [-7.52, 2.17, 23.19], [-5.63, 1.08, 24.34], [-5.63, 1.05, 26.76], [-7.5, 2.16, 27.89], [-9.39, 5.43, 7.16], [-7.52, 4.34, 8.32], [-7.51, 4.34, 10.76], [-9.39, 5.42, 11.92], [-7.52, 4.34, 15.18], [-9.39, 5.42, 16.34], [-9.39, 5.42, 18.77], [-7.52, 4.34, 19.93], [-9.39, 5.42, 23.19], [-7.52, 4.35, 24.35], [-7.51, 4.33, 26.78], [-9.4, 5.42, 27.97], [-3.76, 2.17, 7.16], [-1.88, 1.09, 8.32], [-1.88, 1.08, 10.76], [-3.76, 2.17, 11.92], [-1.88, 1.08, 15.18], [-3.76, 2.17, 16.34], [-3.76, 2.17, 18.77], [-1.88, 1.08, 19.93], [-3.76, 2.17, 23.19], [-1.87, 1.08, 24.35], [-1.87, 1.07, 26.78], [-3.75, 2.16, 27.9], [-5.64, 5.43, 7.16], [-3.76, 4.34, 8.32], [-3.76, 4.34, 10.76], [-5.64, 5.42, 11.92], [-3.76, 4.34, 15.18], [-5.64, 5.42, 16.34], [-5.64, 5.42, 18.77], [-3.76, 4.34, 19.93], [-5.64, 5.42, 23.19], [-3.76, 4.35, 24.36], [-3.77, 4.34, 26.79], [-5.65, 5.42, 27.95], [-0.0, 2.17, 7.16], [-9.4, 1.09, 8.32], [-9.39, 1.08, 10.76], [0.0, 2.17, 11.92], [-9.39, 1.08, 15.18], [0.0, 2.17, 16.34], [0.0, 2.17, 18.77], [-9.39, 1.08, 19.93], [0.0, 2.17, 23.19], [-9.4, 1.08, 24.35], [-9.38, 1.07, 26.78], [-11.26, 2.16, 27.97], [-1.88, 5.43, 7.16], [-0.0, 4.34, 8.32], [-11.27, 4.34, 10.76], [-1.88, 5.42, 11.92], [-11.27, 4.34, 15.18], [-1.88, 5.42, 16.34], [-1.88, 5.42, 18.77], [-11.27, 4.34, 19.93], [-1.88, 5.42, 23.19], [-0.0, 4.34, 24.36], [-0.0, 4.34, 26.81], [-1.89, 5.42, 27.98], [-0.2, 0.53, 48.81], [-2.01, 0.53, 48.84], [-9.66, 0.53, 48.85], [-2.81, 5.41, 47.98], [-8.85, 5.41, 47.98], [-5.84, 0.53, 46.97], [-4.02, 0.53, 47.12], [-7.65, 0.53, 47.12], [-0.2, 5.41, 46.11], [-2.02, 5.41, 46.11], [-9.66, 5.41, 46.11], [-3.07, 0.53, 45.24], [-8.6, 0.53, 45.24], [-5.84, 5.41, 44.33], [-4.03, 5.41, 44.31], [-7.64, 5.41, 44.31], [-0.2, 0.54, 43.41], [-2.02, 0.53, 43.4], [-9.66, 0.53, 43.4], [-3.02, 5.41, 42.48], [-8.65, 5.41, 42.48], [-5.84, 0.54, 41.55], [-4.02, 0.53, 41.55], [-7.65, 0.53, 41.55], [-0.2, 5.42, 40.62], [-2.02, 5.41, 40.62], [-9.66, 5.41, 40.62], [-3.02, 0.53, 39.69], [-8.65, 0.53, 39.69], [-5.84, 2.17, 38.77], [-4.02, 2.15, 38.77], [-7.65, 2.16, 38.77], [-0.2, 0.54, 37.84], [-2.02, 0.53, 37.83], [-9.66, 0.53, 37.84], [-3.02, 5.41, 36.91], [-8.65, 5.41, 36.91], [-5.84, 0.54, 35.98], [-4.02, 0.53, 35.98], [-7.65, 0.53, 35.98], [-0.2, 5.41, 35.04], [-2.01, 5.41, 35.07], [-9.67, 5.41, 35.07], [-2.97, 0.53, 34.14], [-8.71, 0.53, 34.14], [-5.84, 2.16, 33.25], [-4.03, 2.16, 33.26], [-7.65, 2.16, 33.27], [-0.2, 0.54, 32.41], [-2.01, 0.54, 32.27], [-9.67, 0.54, 32.27], [-3.16, 5.41, 31.4], [-8.51, 5.41, 31.39], [-5.84, 0.52, 30.63], [-4.03, 0.51, 30.57], [-7.65, 0.52, 30.57], [-0.2, 3.79, 48.81], [-2.01, 3.78, 48.84], [-9.66, 3.78, 48.85], [-2.81, 2.16, 47.98], [-8.85, 2.16, 47.98], [-5.84, 3.79, 46.97], [-4.02, 3.79, 47.12], [-7.65, 3.78, 47.12], [-0.2, 2.16, 46.11], [-2.02, 2.16, 46.11], [-9.66, 2.15, 46.11], [-3.07, 3.79, 45.24], [-8.6, 3.78, 45.24], [-5.84, 2.16, 44.33], [-4.03, 2.16, 44.31], [-7.64, 2.15, 44.31], [-0.2, 3.79, 43.41], [-2.02, 3.79, 43.4], [-9.66, 3.78, 43.4], [-3.02, 2.16, 42.48], [-8.65, 2.16, 42.48], [-5.84, 3.79, 41.55], [-4.02, 3.78, 41.55], [-7.65, 3.78, 41.55], [-0.2, 2.17, 40.62], [-2.02, 2.16, 40.62], [-9.66, 2.15, 40.62], [-3.02, 3.79, 39.69], [-8.65, 3.78, 39.69], [-5.84, 5.42, 38.77], [-4.02, 5.41, 38.77], [-7.65, 5.41, 38.77], [-0.2, 3.79, 37.84], [-2.02, 3.79, 37.83], [-9.66, 3.78, 37.84], [-3.02, 2.16, 36.91], [-8.65, 2.16, 36.91], [-5.84, 3.79, 35.98], [-4.02, 3.78, 35.98], [-7.65, 3.78, 35.98], [-0.2, 2.15, 35.04], [-2.01, 2.16, 35.07], [-9.67, 2.16, 35.07], [-2.97, 3.78, 34.14], [-8.71, 3.79, 34.14], [-5.84, 5.41, 33.22], [-4.02, 5.41, 33.25], [-7.66, 5.41, 33.25], [-0.2, 3.77, 32.41], [-2.01, 3.77, 32.27], [-9.67, 3.77, 32.27], [-3.21, 2.16, 31.41], [-8.47, 2.16, 31.41], [-5.84, 3.8, 30.62], [-4.03, 3.8, 30.58], [-7.65, 3.79, 30.58]], "largest_force_eV_per_A": 0.03}, "run_times": ["structure search with the learned potential PET-MAD and D3 (184 atoms): 280 s on 16 vCPUs (AMD EPYC).", "r²SCAN+rVV10 potentials and edges of a bulk crystal in our DFT code, 2 runs (8 atoms): 4 to 7 s each on 16 vCPUs (AMD EPYC, Intel Xeon).", "HSE06 band edges of a bulk crystal in our DFT code, 2 runs (8 atoms): 6 to 7 s each on 16 vCPUs (AMD EPYC).", "r²SCAN+rVV10 relaxation of a slab in our DFT code, 3 runs (72 to 184 atoms): 64 to 668 s each on 16 vCPUs (AMD EPYC, Intel Xeon).", "r²SCAN+rVV10 single point of a slab in our DFT code, 3 runs (72 to 184 atoms): 48 to 283 s each on 16 vCPUs (AMD EPYC, Intel Xeon)."]}